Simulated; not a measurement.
{"title": "A surface atom desorbs with its end groups (the surface: bare MgO(100); the earlier steps: 2 × HF on one Mg; what leaves with it: F₂; the atom: Mg)", "sort": "a surface atom desorbs with its end groups", "series": [{"series": "A surface atom desorbs with its end groups (the earlier steps: 2 × HF on one cation; what leaves with it: F₂)", "what_changes": "the surface and its site", "here": "bare MgO(100); Mg"}, {"series": "A surface atom desorbs with its end groups (the surface: bare MgO(100); the earlier steps: 2 × HX on one Mg; what leaves with it: X₂; the atom: Mg)", "what_changes": "the halogen X", "here": "F"}], "method": "The structures were to be converged with r²SCAN+rVV10 on a slab, in VASP 6.6.1, after any search for them with a learned potential.", "no_result": "An earlier step's product didn't relax, or didn't hold together, in DFT. ", "run_times": ["search for the lowest product with the learned potential PET-MAD and D3(BJ), 2 runs (98 to 100 atoms): 152 to 340 s each on 16 vCPUs (AMD EPYC, Intel Xeon).", "r²SCAN+rVV10 relaxation in VASP, with the learned potential PET-MAD choosing the steps, 3 runs (96 to 98 atoms): 263 to 424 s each on 16 vCPUs (AMD EPYC, Intel Xeon).", "r²SCAN+rVV10 single point in VASP, after a rough start in RPBE, 4 runs (96 to 100 atoms): 218 to 238 s each on 32 vCPUs (AMD EPYC).", "r²SCAN+rVV10 relaxation of a molecule in VASP, with the learned potential PET-MAD choosing the steps (2 atoms): 112 s on 8 vCPUs (AMD EPYC).", "r²SCAN+rVV10 single point of a molecule in VASP, after a rough start in RPBE (2 atoms): 94 s on 8 vCPUs (AMD EPYC).", "r²SCAN+rVV10 relaxation in VASP, with the learned potential PET-MAD choosing the steps (100 atoms): 613 s on 32 vCPUs (AMD EPYC)."]}